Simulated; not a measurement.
{"property": "nucleation of a metal on a surface: a small cluster, flat against heaped", "metal": "Fe", "atoms": 2, "substrate": "hydroxylated monoclinic HfO₂(-111), with 2.3 terminal OH and 2.3 bridging OH per nm²", "series": ["Fe clusters on hydroxylated monoclinic HfO₂(-111), with 2.3 terminal OH and 2.3 bridging OH per nm², by the number of atoms", "Clusters of 2 atoms on hydroxylated monoclinic HfO₂(-111), with 2.3 terminal OH and 2.3 bridging OH per nm², by the metal", "Clusters of 2 Fe atoms, by the substrate"], "slab": "The slab was cut from the bulk crystal, with 3 trilayers, of which the lowest is held. Water was split on it, at places that were sought with the learned potential PET-MAD and ranked in r²SCAN+rVV10. Its back has the same ending, which is held too. Its cell has 126 atoms. A terminal OH can lean over to bridge two Hf at almost no change of energy, so an adsorbate can move it. On the like face of ZrO₂ every OH is bridging.", "method": "Plane-wave PAW DFT, with a dipole correction, a 2×2 k-mesh and 0.03 eV of Gaussian smearing, from which the energies are extrapolated to none. r²SCAN+rVV10 (cutoff 570 eV) chose the structures. PBEsol (510 eV) and rev-vdW-DF2 (510 eV) relaxed those again wherever they give a value, with no wider search. All are on r²SCAN+rVV10's lattice. HSE06+D3(BJ) (510 eV) gives single points on r²SCAN+rVV10's structures. In the DFT code each final energy had a search for lower electronic states with collinear spins, which doesn't try every magnetic order. There is no spin–orbit, zero-point or thermal term, and no vibrations were calculated. The free atom is in each method's lowest state, which needn't be the real atom's.", "search": "The learned potentials PET-MAD-S v1.6.0 and PET-OMat-S v1.0.0 (with D3) and a third one relaxed 350 random, grown and altered starts, and any that split or came within 4.3 Å of its periodic image was dropped. r²SCAN+rVV10 at 450 eV on a 1×1 k-mesh shifted off Γ began to relax 17 of their low structures, and went on with 6, of which 2 had the full settings. A potential also chose some of the relaxations' steps, but every structure here ends on DFT's own forces (at most 0.06 eV/Å, or 0.08 in the other relaxed methods).", "definitions": "A cluster is heaped if an atom sits on top of others, or stands over 1.2 Å above one and clearly further from the slab, so an upright one counts. Any other is called flat, and can be tilted, puckered or even three-dimensional. Either may be a saddle. One under which a bond of the slab has parted counts apart, as reacted. Reactions, alloying and defects weren't searched for. But for their difference, the energies are of the lower of flat and heaped, and a positive binding is a gain.", "known_errors": "This method missed our own marks against measurements. In r²SCAN+rVV10, dimers' binding on metals had a median error of 47% (0.09 eV; always guessing the measured median gives 34%), too strong in 6 of 14, with the right sign in 10 of 11 changes over 0.1 eV. Lone atoms' binding, nearly all on metals, had a median error of 26% (0.53 eV; always guessing the measured median gives 15%), too strong in 21 of 26, with the right sign in 48 of 62 changes over 0.1 eV. Whether the flat cluster of six is the lower gave the observed wetting in 50 of 59 pairs, and wrongly said 'wets' in 9 and 'does not wet' in 0, while guessing that metals alone are wetted gets 50. No nitride, silica or passivated face was among these. A search of twice the effort from another seed, on 25 random pairs of this sort, ended over 0.1 eV lower for 8 of 129 structures and as much higher for 1 (by at most 1.2 eV, or 11% of that one's binding against free atoms). It found 6 forms that the first hadn't, and missed 3. With a denser mesh (and a metal one layer thicker) or a wider sheet, the binding per atom of 12 clusters of four against free atoms moved by at most 0.09 eV (2%). Heaped less flat moved by at most 0.11 eV (10% of its mean size), but for one case whose new search missed the lowest heap, by 2.0 eV.", "doubts": ["Some of these results are doubtful; see the notes after them."], "energies_eV": {"heaped less flat, for the whole cluster (positive if flat is lower)": {"r²SCAN+rVV10": 1.05, "HSE06+D3(BJ)": 0.92}, "binding per atom, against lone adatoms": {"r²SCAN+rVV10": 0.43, "PBEsol": 0.86, "rev-vdW-DF2": 0.78, "HSE06+D3(BJ)": 0.24}, "binding of the last atom, against a lone adatom": {"r²SCAN+rVV10": 0.87, "PBEsol": 1.71, "rev-vdW-DF2": 1.55, "HSE06+D3(BJ)": 0.48}, "energy per atom over the bulk metal": {"r²SCAN+rVV10": 2.36, "PBEsol": 2.66, "rev-vdW-DF2": 2.44}, "binding per atom, against free atoms": {"r²SCAN+rVV10": 2.52, "PBEsol": 3.0, "rev-vdW-DF2": 2.59, "HSE06+D3(BJ)": 1.86}}, "agreement_on_the_sign": {"heaped less flat, for the whole cluster (positive if flat is lower)": "all 2 methods agree", "binding per atom, against lone adatoms": "all 4 methods agree"}, "changes_of_form": ["In PBEsol the heaped cluster became flat.", "In rev-vdW-DF2 the heaped cluster became flat."], "structures_in_r²SCAN+rVV10": {"surface_cell_ang": [[11.87, 0.0], [-4.94, 11.03]], "flat": {"shape": "a line", "raised_atoms": 0, "distances_between_neighbours_ang": [2.2], "each_atom's_nearest_in_the_slab_ang": ["O 2.00", "O 2.00, O 2.02"], "heights_over_the_clean_slab's_highest_atom_but_H_ang": [0.67, 0.41], "largest_move_of_a_slab_atom_but_H_ang": 0.21, "bader_charge_e": 0.44, "atoms'_Hirshfeld_moments_muB": [3.2, 3.0], "moment_of_the_cell_muB": 6.0, "highest_filled_and_lowest_empty_level_on_the_mesh_from_the_vacuum_eV": [-3.76, -2.31], "binding_within_the_cluster_lifted_off_and_frozen_eV": 1.79, "binding_of_that_frozen_cluster_to_the_slab_eV": 3.26, "distance_to_its_periodic_image_ang": 10.4, "atoms_from_its_middle_ang": ["Fe 0.23 1.07 0.13", "Fe -0.23 -1.07 -0.13"], "nearest_slab_atoms_ang": ["O -1.89 -2.14 -0.40", "O 0.22 2.08 -1.60", "O 0.42 -1.99 -1.81", "H -2.67 -1.81 0.05", "Hf 1.35 0.05 -2.13", "Hf -1.66 -1.47 -2.46"]}, "heaped": {"shape": "a line", "raised_atoms": 1, "distances_between_neighbours_ang": [2.18], "each_atom's_nearest_in_the_slab_ang": ["O 2.12, O 2.22, O 2.25", "H 2.61"], "heights_over_the_clean_slab's_highest_atom_but_H_ang": [0.08, 1.49], "largest_move_of_a_slab_atom_but_H_ang": 1.69, "bader_charge_e": 0.32, "atoms'_Hirshfeld_moments_muB": [2.8, 3.3], "moment_of_the_cell_muB": 6.0, "highest_filled_and_lowest_empty_level_on_the_mesh_from_the_vacuum_eV": [-3.32, -2.24], "binding_within_the_cluster_lifted_off_and_frozen_eV": 1.78, "binding_of_that_frozen_cluster_to_the_slab_eV": 2.22, "distance_to_its_periodic_image_ang": 10.6, "atoms_from_its_middle_ang": ["Fe 0.71 0.44 -0.70", "Fe -0.71 -0.44 0.70"], "nearest_slab_atoms_ang": ["O 2.38 -0.84 -0.90", "O 1.33 2.46 -1.39", "O 1.13 0.05 -2.88", "H -2.66 0.97 -0.31", "O -1.21 1.48 -2.23", "Hf -0.87 -0.64 -2.58", "H 2.72 -1.31 -0.12", "H 1.86 3.19 -0.95", "Hf 2.46 1.57 -3.09"]}}, "states_in_HSE06+D3(BJ)": {"flat": {"moment_of_the_cell_muB": 6.0, "highest_filled_and_lowest_empty_level_on_the_mesh_from_the_vacuum_eV": [-4.02, -1.96]}, "heaped": {"moment_of_the_cell_muB": 6.0, "highest_filled_and_lowest_empty_level_on_the_mesh_from_the_vacuum_eV": [-3.78, -1.79]}, "clean slab": {"band_edges_from_the_vacuum_on_a_2x2_mesh_through_Gamma_eV": [-7.74, -1.76]}, "D3's_part_of_heaped_less_flat_which_can_jump_with_coordination_eV": 0.04}, "lone_adatom": {"binding_against_the_free_atom_eV": {"r²SCAN+rVV10": 2.09, "PBEsol": 2.14, "rev-vdW-DF2": 1.81, "HSE06+D3(BJ)": 1.62}, "in_r²SCAN+rVV10": {"each_atom's_nearest_in_the_slab_ang": ["O 1.99, O 2.06"], "heights_over_the_clean_slab's_highest_atom_but_H_ang": [0.47], "largest_move_of_a_slab_atom_but_H_ang": 0.24, "bader_charge_e": 0.3, "atoms'_Hirshfeld_moments_muB": [3.9], "moment_of_the_cell_muB": 4.0, "highest_filled_and_lowest_empty_level_on_the_mesh_from_the_vacuum_eV": [-4.2, -2.43]}}, "free_atom's_unpaired_electrons": {"r²SCAN+rVV10": 4.0, "PBEsol": 4.0, "rev-vdW-DF2": 4.0, "HSE06+D3(BJ)": 4.0}, "bulk_metal_cohesive_energy_eV": {"r²SCAN+rVV10": 4.88, "PBEsol": 5.66, "rev-vdW-DF2": 5.03}, "clean_slab_in_r²SCAN+rVV10": {"band_edges_from_the_vacuum_on_a_2x2_mesh_through_Gamma_eV": [-7.01, -2.15]}, "notes_on_the_results": {"doubts": ["Under the heaped cluster, a slab atom over 4.5 Å away moved by 1.8 Å, so its energy may include a change of the surface itself."]}, "run_times": ["relaxations with a learned potential, and not DFT, 5 runs (127 to 128 atoms): 1 to 23 s each on one shared H100.", "search for a cluster's structures on the learned potential PET-MAD-S v1.6.0, 2 runs (127 to 128 atoms): 505 to 1,046 s each on 8 vCPUs (AMD EPYC).", "search for a cluster's structures on the learned potential PET-OMat-S v1.0.0, 2 runs (127 to 128 atoms): 342 to 884 s each on 8 vCPUs (AMD EPYC).", "r²SCAN+rVV10 points of a first look at a cluster, in the DFT code, 12 runs (127 to 128 atoms): 14 to 31 s each on one H100.", "r²SCAN+rVV10 points of a first look at a cluster (first steps chosen on PET-MAD-S v1.6.0, corrected to them), in the DFT code, 11 runs (127 to 128 atoms): 23 to 44 s each on one H100.", "r²SCAN+rVV10 points of a first look at a cluster (first steps chosen on PET-OMat-S v1.0.0, corrected to them), in the DFT code, 4 runs (127 to 128 atoms): 23 to 33 s each on one H100.", "r²SCAN+rVV10 points that relax a cluster (first steps chosen on PET-OMat-S v1.0.0, corrected to them), in the DFT code, 4 runs (127 to 128 atoms): 37 to 78 s each on one H100.", "r²SCAN+rVV10 points that relax a cluster (first steps chosen on PET-MAD-S v1.6.0, corrected to them), in the DFT code, 3 runs (127 to 128 atoms): 41 to 54 s each on one H100.", "r²SCAN+rVV10 points that relax a cluster, in the DFT code, 2 runs (127 to 128 atoms): 14 to 19 s each on one H100.", "r²SCAN+rVV10 points that relax a cluster, with the search for lower states, in the DFT code, 2 runs (127 to 128 atoms): 44 to 56 s each on one H100.", "r²SCAN+rVV10 points that relax a cluster, with the search for lower states (first steps chosen on PET-OMat-S v1.0.0, corrected to them), in the DFT code (128 atoms): 93 s on one H100.", "PBEsol points that relax a cluster, with the search for lower states, in the DFT code, 2 runs (127 to 128 atoms): 42 to 54 s each on one H100.", "rev-vdW-DF2 points that relax a cluster, with the search for lower states, in the DFT code, 2 runs (127 to 128 atoms): 31 to 50 s each on one H100.", "HSE06+D3(BJ) single point of a cluster on its slab, with the search for lower states, in the DFT code, 3 runs (127 to 128 atoms): 152 to 342 s each on one H100.", "r²SCAN+rVV10 single points of a cluster lifted off its slab, with the search for lower states, in the DFT code, 2 runs (2 atoms): 15 to 17 s each on one H100.", "PBEsol points that relax a cluster, with the search for lower states (first steps chosen on PET-OMat-S v1.0.0, corrected to them), in the DFT code (128 atoms): 63 s on one H100.", "rev-vdW-DF2 points that relax a cluster, with the search for lower states (first steps chosen on PET-OMat-S v1.0.0, corrected to them), in the DFT code (128 atoms): 69 s on one H100.", "r²SCAN+rVV10 relaxation of a clean slab (126 atoms): 1,119 s on 16 vCPUs (Intel Xeon).", "test of whether clusters break a slab's bonds, on the learned potential PET-MAD-S v1.6.0 (130 atoms): 369 s on 4 vCPUs (Intel Xeon).", "test of whether clusters break a slab's bonds, on the learned potential PET-OMat-S v1.0.0 (130 atoms): 187 s on 4 vCPUs (AMD EPYC).", "drawing of a cluster's random starts, 14 runs (127 to 132 atoms): 2 to 5 s each on 4 vCPUs (AMD EPYC).", "PBEsol relaxation of a clean slab, 2 runs (126 atoms): 166 to 484 s each on 16 vCPUs (Intel Xeon).", "rev-vdW-DF2 relaxation of a clean slab, 2 runs (126 atoms): 266 to 363 s each on 16 vCPUs (Intel Xeon).", "r²SCAN+rVV10 single point of a clean slab, with the search for lower states, in the DFT code (126 atoms): 700 s on 16 vCPUs (Intel Xeon).", "r²SCAN+rVV10 states of a free atom in the DFT code (1 atoms): 213 s on 8 vCPUs (AMD EPYC).", "r²SCAN+rVV10 relaxation of a bulk metal in the DFT code (1 atoms): 12 s on 8 vCPUs (AMD EPYC).", "r²SCAN+rVV10 single point of a clean slab, for its band edges, in the DFT code (126 atoms): 10 s on one H200.", "PBEsol single point of a clean slab, with the search for lower states, in the DFT code (126 atoms): 386 s on 16 vCPUs (Intel Xeon).", "PBEsol states of a free atom in the DFT code (1 atoms): 42 s on 8 vCPUs (AMD EPYC).", "PBEsol relaxation of a bulk metal in the DFT code (1 atoms): 9 s on 8 vCPUs (AMD EPYC).", "rev-vdW-DF2 single point of a clean slab, with the search for lower states, in the DFT code (126 atoms): 333 s on 16 vCPUs (Intel Xeon).", "rev-vdW-DF2 states of a free atom in the DFT code (1 atoms): 270 s on 8 vCPUs (AMD EPYC).", "rev-vdW-DF2 relaxation of a bulk metal in the DFT code (1 atoms): 11 s on 8 vCPUs (AMD EPYC).", "HSE06+D3(BJ) single point of a clean slab, with the search for lower states, in the DFT code (126 atoms): 95 s on one H200.", "HSE06+D3(BJ) states of a free atom in the DFT code (1 atoms): 283 s on 8 vCPUs (Intel Xeon).", "HSE06+D3(BJ) single point of a clean slab, for its band edges, in the DFT code (126 atoms): 20 s on one H200."]}